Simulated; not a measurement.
{"material": "P6/mmm AlB₂(0001) on P3₁21 AlAsO₄(0001)", "family": "metals on semiconductors and insulators", "design": {"substrate": "AlAsO4", "film": "AlB2", "fit": 1}, "method": "One abrupt interface between two stoichiometric slabs in vacuum, at 0 K, with the film strained to the substrate. Indices are on the axes of each space group's standard setting. Each crystal was relaxed beforehand in r²SCAN+rVV10 in VASP. The learned potential PET-MAD ranked its faces and endings, and with D3 chose the arrangement, and but for magnetic metals and some other magnets set the film's thinning and inner displacements and each slab's far face, which DFT holds as they are. r²SCAN+rVV10 in our DFT code (PAW, 480 eV, dipole correction) relaxed up to 6 Å on each side of the interface, and the same atoms of each slab alone, for up to three pairs of endings. The values are those of the pair with the highest work of separation less the cost of its two cuts, which is the potential's less what the bare slabs gain in DFT. Band edges are those of the unstrained bulk crystals in HSE06, plus any spin–orbit shift from r²SCAN in VASP, lined up by the atoms' potentials in each slab's middle, and followed to the interface along any field there.", "check_against_measurements": {"summary": "The barriers were compared with published measurements on 249 pairs, whatever face was measured and with a pair's two barriers related by its measured gap, and were 0.45 eV off for electrons and 0.53 for holes (root mean square), with the largest misses on wide gaps. Their differences between two substrates under one metal beat predicting none, though for electrons only narrowly without the gaps of over 5 eV, but those between two metals on one substrate didn't: they were 0.44 eV off against 0.38, though 70% of those measured at 0.2 eV or more had the right sign. The works were compared with those of 62 pairs, mostly from liquid drops on ceramics or glass and then raised by 28% (the median by which the solid metals' calculated surface energies exceed their liquids' measured surface tensions), and were 0.76 J/m² too high on average, most of all on nitrides, SiC and diamond, and their differences were worse than predicting none (1.04 against 0.54 J/m²). The dipole is unchecked. Where two metals' barriers were calculated to differ by 0.65 eV or more, the measured difference was typically a third of that, so a ranking of metals is the calculation's, and may not hold in real contacts. The 25 electron barriers that were calculated at 0.6 eV or less, with 1.5 eV or more for holes, were 0.5 eV too low on average. About a fifth of the library was added after this comparison: most of its magnets, ordered alloys and semimetals, every crystal of over 24 atoms, and those with Pr, Nd or a noble gas. Eleven electron barriers with those metals, seven of them Cr's, were then 0.77 eV off, or 0.43 without Cr on BN, which was 2.2 eV too low. Three more were stopped unfinished.", "properties": {"electron barrier": {"bar": "missed, with an error in a change of substrate of 0.63 eV, against a bar of 0.40 and 1.31 for predicting no change", "least_change_taken_as_resolved": "0.65 eV"}, "hole barrier": {"bar": "missed, with an error in a change of substrate of 0.80 eV, against a bar of 0.40 and 1.71 for predicting no change", "least_change_taken_as_resolved": "0.8 eV"}}, "failed": {"a barrier's change between two metals on one substrate": "an error of 0.44 eV, against a bar of 0.40 and 0.38 for predicting no change", "work of separation": "an error in a change of 1.04 J/m², against a bar of 0.45 and 0.54 for predicting no change"}}, "known_limit": "Against measurements of liquid metals on crystals with a gap, this method's works of separation did worse than predicting no change. They are those of ideal, clean faces, and can be many times the measured ones, above all on diamond, SiC and nitrides.", "warnings": ["Nothing tests how far the two crystals would react in time, or whether this interface could be grown. Other faces, endings or oxygen contents can give very different values."], "caution": "Some of these results are doubtful; see the notes after them.", "substrate": {"formula": "AlAsO4", "space_group": "P3_121", "lattice_lengths_A": [4.959, 4.959, 11.207], "face": "(0001)", "cells_in_the_ending": 4, "outer_planes_before_relaxing": "Al₂, O₄ at 0.6 Å, O₄ at 1.4 Å, As₄ at 1.9 Å", "on_the_relaxed_bare_face": "each element's outermost atom lies at a depth of 0.0 Å for O, 0.6 Å for Al and 1.2 Å for As", "hse06_gap_eV": 6.23, "r2scan_rvv10_gap_without_spin_orbit_coupling_eV": 4.91, "spin_orbit_coupling_included": true, "bare_ionisation_energy_eV": 9.88, "bare_electron_affinity_eV": 3.65}, "film": {"formula": "AlB2", "space_group": "P6/mmm", "lattice_lengths_A": [2.988, 2.988, 3.265], "face": "(0001)", "cells_in_the_ending": 1, "outer_planes_before_relaxing": "Al, B₂ at 1.6 Å", "on_the_relaxed_bare_face": "each element's outermost atom lies at a depth of 0.0 Å for Al and 1.7 Å for B", "note": "The lattice lengths are the unstrained crystal's, and the bare levels the strained film's.", "bare_work_function_eV": 4.25}, "fit": "12 cells of AlB₂(0001) on 4 of AlAsO₄(0001), with [01-10] along [11-20], in 85.2 Å² and 264 atoms; the film is strained by −4.2% and −4.2% in the plane and +0.7% along its normal", "values": {"electron_barrier_eV": 0.98, "hole_barrier_eV": 5.26, "work_of_separation_J_per_m2": 1.13, "shortest_distance_across_A": 1.76, "interface_dipole_eV": -0.37}, "standard_errors": {}, "definitions": {"electron_barrier_eV": "The substrate's conduction edge less the Fermi level.", "hole_barrier_eV": "The Fermi level less the substrate's valence edge.", "work_of_separation_J_per_m2": "The energy to part the interface into two relaxed slabs, with the film still strained.", "shortest_distance_across_A": "The shortest distance between an atom of the substrate and one of the film.", "interface_dipole_eV": "How far joining raises the film's levels against the substrate's, from where a common vacuum level puts them."}, "search": ["the learned potential PET-MAD, with D3's dispersion, relaxed 32 placings of 2 pairs of endings, and has a work of separation of 1.48 J/m² for this one", "AlAsO₄(0001) is made neutral by a partly filled outer plane, and ends, before relaxing and in 4 cells of its face, in Al₂, O₄ at 0.6 Å, O₄ at 1.4 Å, As₄ at 1.9 Å", "AlB₂ ends, before relaxing and in one cell of its face, in Al, B₂ at 1.6 Å"], "other_endings": ["in the same DFT with AlB₂ ending in B₂, Al at 1.6 Å, which ranks 0.56 J/m² behind: electron barrier 1.92 eV, hole barrier 4.31 eV, dipole +0.36 eV and work of separation 0.59 J/m², with a bare work function of 5.93 eV for AlB₂ and B–O nearest across (its joined cell's furthest atom, of O, moved 0.92 Å; less sure, for a rearranged bare slab)"], "bonding": "shortest distance across 1.76 Å (Al–O, the film's atom first); contacts within 1.17 times their covalent radii and 0.7 Å of both atoms' shortest: Al–O 4.7 per nm² at 1.76–1.77 Å, Al–Al 7.0 per nm² at 2.61–2.77 Å", "structure": {"cell_A": [[9.917, 0.0, 0.0], [-4.959, 8.588, 0.0], [0.0, 0.0, 44.8]], "symbols": "Al Al O O O O O O O O As As As As O O O O O O O O Al Al Al Al O O O O O O O O As As As As O O O O O O O O Al Al Al Al O O O O O O O O As As As As O O O O O O O O Al Al Al Al O O O O O O O O As As As As O O O O O O O O Al Al Al Al O O O O O O O O As As As As O O O O O O O O Al Al B B Al B B Al B B Al B B Al B B Al B B Al B B Al B B Al B B Al B B Al B B Al B B Al B B Al B B Al B B Al B B Al B B Al B B Al B B Al B B Al B B Al B B Al B B Al B B Al B B Al B B Al B B Al B B Al B B Al B B Al B B Al B B Al B B Al B B Al B B Al B B Al B B Al B B Al B B Al B B Al B B Al B B Al B B Al B B Al B B Al B B Al B B Al B B Al", "substrate_atoms": 120, "positions_from_the_learned_potential_A": [[-2.66, 5.19, 7.5], [4.26, 1.01, 7.2], [3.49, 8.47, 6.72], [5.78, 4.18, 7.16], [-2.06, 8.52, 6.99], [1.29, 5.02, 7.0], [5.68, 0.03, 7.43], [3.87, 2.51, 8.08], [-3.51, 6.68, 8.2], [-1.45, 3.9, 7.12], [7.44, 0.26, 7.9], [4.73, 3.93, 8.49], [-2.83, 8.2, 8.51], [0.02, 4.57, 7.86], [7.31, 1.68, 8.76], [3.72, 5.2, 8.85], [1.16, 0.91, 8.9], [-1.17, 5.63, 8.69], [2.94, 7.86, 9.29], [5.76, 3.74, 9.77], [-1.62, 8.15, 9.66], [0.61, 3.69, 9.22], [3.78, 6.56, 10.06], [6.5, 2.18, 10.19], [-1.05, 6.54, 10.19], [1.28, 2.34, 10.06], [7.91, 2.77, 10.95], [5.45, 6.8, 10.71], [2.93, 2.51, 10.72], [0.55, 6.84, 10.73], [2.93, 5.98, 11.49], [5.39, 1.58, 11.46], [-2.03, 6.0, 11.53], [0.44, 1.69, 11.47], [-1.11, 1.93, 12.05], [-3.59, 6.22, 12.05], [3.84, 1.93, 12.05], [1.37, 6.22, 12.05], [8.2, 0.44, 12.55], [5.72, 4.74, 12.55], [3.24, 0.44, 12.55], [0.76, 4.74, 12.55], [1.24, 7.27, 13.37], [3.72, 2.98, 13.37], [-3.72, 7.27, 13.37], [-1.24, 2.98, 13.37], [2.24, 8.59, 13.92], [4.72, 4.29, 13.92], [-2.72, 8.59, 13.92], [-0.24, 4.29, 13.92], [6.2, 1.32, 14.48], [3.72, 5.61, 14.48], [1.24, 1.32, 14.48], [-1.24, 5.61, 14.48], [3.24, 8.15, 15.3], [5.72, 3.85, 15.3], [-1.72, 8.15, 15.3], [0.76, 3.85, 15.3], [3.84, 6.66, 15.79], [6.32, 2.37, 15.79], [-1.11, 6.66, 15.79], [1.37, 2.37, 15.79], [7.92, 2.58, 16.28], [5.44, 6.88, 16.28], [2.96, 2.58, 16.28], [0.48, 6.88, 16.28], [3.0, 6.02, 17.1], [5.48, 1.73, 17.1], [-1.96, 6.02, 17.1], [0.52, 1.73, 17.1], [-1.12, 1.94, 17.66], [-3.6, 6.23, 17.66], [3.84, 1.94, 17.66], [1.36, 6.23, 17.66], [8.16, 0.41, 18.21], [5.68, 4.71, 18.21], [3.2, 0.41, 18.21], [0.72, 4.71, 18.21], [1.24, 7.32, 19.03], [3.72, 3.02, 19.03], [-3.72, 7.32, 19.03], [-1.24, 3.02, 19.03], [2.23, 8.58, 19.49], [4.71, 4.28, 19.49], [-2.71, 8.56, 19.51], [-0.23, 4.27, 19.51], [6.15, 1.2, 20.02], [3.67, 5.5, 20.01], [1.31, 1.23, 20.14], [-1.17, 5.53, 20.14], [3.22, 8.18, 20.81], [5.7, 3.88, 20.81], [-1.76, 8.15, 20.86], [0.72, 3.86, 20.86], [3.89, 6.65, 21.28], [6.37, 2.36, 21.28], [-0.95, 6.72, 21.37], [1.53, 2.43, 21.37], [8.11, 2.45, 21.64], [5.63, 6.74, 21.64], [3.11, 2.88, 21.99], [0.63, 7.18, 21.98], [3.09, 6.17, 22.81], [5.57, 1.88, 22.81], [-1.85, 6.12, 22.93], [0.63, 1.83, 22.93], [-1.11, 2.08, 23.1], [-3.59, 6.38, 23.1], [3.98, 2.19, 23.26], [1.5, 6.48, 23.25], [8.28, 0.62, 23.7], [5.79, 4.91, 23.7], [3.15, 0.78, 23.67], [0.67, 5.07, 23.67], [1.44, 7.47, 24.65], [3.92, 3.17, 24.65], [-3.89, 7.67, 24.13], [-1.41, 3.38, 24.13], [1.5, 0.8, 24.36], [-0.98, 5.09, 24.36], [-0.91, 2.05, 38.08], [-1.73, 3.49, 38.08], [-0.08, 3.49, 36.56], [-0.91, 2.05, 34.83], [-1.74, 3.48, 34.83], [-0.09, 3.49, 33.23], [-0.92, 2.05, 31.58], [-1.74, 3.49, 31.58], [-0.09, 3.49, 29.96], [-0.91, 2.06, 28.35], [-1.75, 3.48, 28.3], [-0.06, 3.52, 26.67], [-3.39, 6.35, 38.08], [-4.21, 7.78, 38.08], [-2.56, 7.78, 36.56], [-3.39, 6.35, 34.83], [-4.22, 7.78, 34.83], [-2.57, 7.78, 33.23], [-3.4, 6.35, 31.58], [-4.22, 7.78, 31.58], [-2.57, 7.78, 29.96], [-3.39, 6.35, 28.35], [-4.23, 7.78, 28.3], [-2.54, 7.81, 26.67], [6.53, 3.49, 38.08], [5.7, 4.92, 38.08], [-2.56, 4.92, 36.56], [6.52, 3.49, 34.83], [5.7, 4.92, 34.83], [-2.57, 4.92, 33.23], [6.52, 3.49, 31.58], [5.69, 4.92, 31.58], [-2.56, 4.92, 29.96], [6.52, 3.5, 28.42], [5.71, 4.93, 28.42], [-2.67, 5.02, 26.69], [6.53, 0.62, 38.08], [5.7, 2.05, 38.08], [7.35, 2.05, 36.56], [6.52, 0.62, 34.83], [5.7, 2.05, 34.83], [7.35, 2.05, 33.23], [6.52, 0.62, 31.58], [5.69, 2.05, 31.58], [7.35, 2.06, 29.95], [6.54, 0.63, 28.35], [5.7, 2.05, 28.34], [6.96, 2.38, 26.57], [4.05, 7.78, 38.08], [8.18, 0.62, 38.08], [-0.08, 0.62, 36.56], [4.05, 7.78, 34.83], [8.18, 0.62, 34.83], [-0.09, 0.62, 33.23], [4.04, 7.78, 31.58], [8.17, 0.62, 31.58], [-0.09, 0.62, 29.96], [4.04, 7.79, 28.42], [8.18, 0.63, 28.42], [-0.19, 0.73, 26.69], [4.05, 4.92, 38.08], [3.22, 6.35, 38.08], [4.88, 6.35, 36.56], [4.05, 4.92, 34.83], [3.22, 6.35, 34.83], [4.87, 6.35, 33.23], [4.04, 4.92, 31.58], [3.22, 6.35, 31.58], [4.87, 6.35, 29.95], [4.06, 4.92, 28.35], [3.22, 6.35, 28.35], [4.48, 6.68, 26.57], [4.05, 2.05, 38.08], [3.22, 3.49, 38.08], [4.88, 3.49, 36.56], [4.05, 2.05, 34.83], [3.22, 3.48, 34.83], [4.87, 3.49, 33.23], [4.04, 2.05, 31.58], [3.22, 3.49, 31.58], [4.86, 3.48, 29.92], [4.04, 2.05, 28.28], [3.23, 3.5, 28.28], [5.09, 4.4, 25.28], [1.57, 6.35, 38.08], [0.75, 7.78, 38.08], [2.4, 7.78, 36.56], [1.57, 6.35, 34.83], [0.74, 7.78, 34.83], [2.39, 7.78, 33.23], [1.56, 6.35, 31.58], [0.74, 7.78, 31.58], [2.38, 7.77, 29.92], [1.56, 6.35, 28.28], [0.75, 7.79, 28.28], [7.57, 0.1, 25.28], [1.57, 3.49, 38.08], [0.75, 4.92, 38.08], [2.4, 4.92, 36.56], [1.57, 3.49, 34.83], [0.74, 4.92, 34.83], [2.39, 4.92, 33.23], [1.56, 3.49, 31.58], [0.74, 4.92, 31.58], [2.4, 4.92, 29.95], [1.57, 3.5, 28.38], [0.73, 4.92, 28.38], [2.43, 4.91, 26.67], [1.57, 0.62, 38.08], [0.75, 2.05, 38.08], [2.4, 2.05, 36.56], [1.57, 0.62, 34.83], [0.74, 2.05, 34.83], [2.39, 2.05, 33.23], [1.56, 0.62, 31.58], [0.74, 2.05, 31.58], [2.4, 2.06, 29.95], [1.56, 0.62, 28.33], [0.75, 2.06, 28.35], [2.37, 2.07, 26.63], [-0.91, 7.78, 38.08], [3.22, 0.62, 38.08], [4.88, 0.62, 36.56], [-0.91, 7.78, 34.83], [3.22, 0.62, 34.83], [4.87, 0.62, 33.23], [-0.92, 7.78, 31.58], [3.22, 0.62, 31.58], [4.87, 0.63, 29.95], [-0.91, 7.79, 28.37], [3.21, 0.62, 28.38], [4.91, 0.62, 26.67], [-0.91, 4.92, 38.08], [-1.73, 6.35, 38.08], [-0.08, 6.35, 36.56], [-0.91, 4.92, 34.83], [-1.74, 6.35, 34.83], [-0.09, 6.35, 33.23], [-0.92, 4.92, 31.58], [-1.74, 6.35, 31.58], [-0.08, 6.35, 29.95], [-0.92, 4.92, 28.33], [-1.73, 6.36, 28.35], [-0.11, 6.36, 26.63]], "relaxed_positions_A": [[-2.66, 5.19, 7.5], [4.26, 1.01, 7.2], [3.49, 8.47, 6.72], [5.78, 4.18, 7.16], [-2.06, 8.52, 6.99], [1.29, 5.02, 7.0], [5.68, 0.03, 7.43], [3.87, 2.51, 8.08], [-3.51, 6.68, 8.2], [-1.45, 3.9, 7.12], [7.44, 0.26, 7.9], [4.73, 3.93, 8.49], [-2.83, 8.2, 8.51], [0.02, 4.57, 7.86], [7.31, 1.68, 8.76], [3.72, 5.2, 8.85], [1.16, 0.91, 8.9], [-1.17, 5.63, 8.69], [2.94, 7.86, 9.29], [5.76, 3.74, 9.77], [-1.62, 8.15, 9.66], [0.61, 3.69, 9.22], [3.78, 6.56, 10.06], [6.5, 2.18, 10.19], [-1.05, 6.54, 10.19], [1.28, 2.34, 10.06], [7.91, 2.77, 10.95], [5.45, 6.8, 10.71], [2.93, 2.51, 10.72], [0.55, 6.84, 10.73], [2.93, 5.98, 11.49], [5.39, 1.58, 11.46], [-2.03, 6.0, 11.53], [0.44, 1.69, 11.47], [-1.11, 1.93, 12.05], [-3.59, 6.22, 12.05], [3.84, 1.93, 12.05], [1.37, 6.22, 12.05], [8.2, 0.44, 12.55], [5.72, 4.74, 12.55], [3.24, 0.44, 12.55], [0.76, 4.74, 12.55], [1.24, 7.27, 13.37], [3.72, 2.98, 13.37], [-3.72, 7.27, 13.37], [-1.24, 2.98, 13.37], [2.24, 8.59, 13.92], [4.72, 4.29, 13.92], [-2.72, 8.59, 13.92], [-0.24, 4.29, 13.92], [6.2, 1.32, 14.48], [3.72, 5.61, 14.48], [1.24, 1.32, 14.48], [-1.24, 5.61, 14.48], [3.24, 8.15, 15.3], [5.72, 3.85, 15.3], [-1.72, 8.15, 15.3], [0.76, 3.85, 15.3], [3.84, 6.66, 15.79], [6.32, 2.37, 15.79], [-1.11, 6.66, 15.79], [1.37, 2.37, 15.79], [7.92, 2.58, 16.28], [5.44, 6.88, 16.28], [2.96, 2.58, 16.28], [0.48, 6.88, 16.28], [3.0, 6.02, 17.1], [5.48, 1.73, 17.1], [-1.96, 6.02, 17.1], [0.52, 1.73, 17.1], [-1.12, 1.94, 17.66], [-3.6, 6.23, 17.66], [3.84, 1.94, 17.66], [1.36, 6.23, 17.66], [8.16, 0.41, 18.21], [5.68, 4.71, 18.21], [3.2, 0.41, 18.21], [0.72, 4.71, 18.21], [1.24, 7.32, 19.03], [3.72, 3.02, 19.03], [-3.72, 7.32, 19.03], [-1.24, 3.02, 19.03], [2.22, 8.59, 19.51], [4.7, 4.29, 19.51], [-2.72, 8.57, 19.52], [-0.24, 4.28, 19.52], [6.19, 1.25, 20.0], [3.71, 5.55, 20.0], [1.28, 1.25, 20.04], [-1.2, 5.54, 20.04], [3.19, 8.17, 20.82], [5.67, 3.88, 20.82], [-1.73, 8.15, 20.82], [0.74, 3.86, 20.82], [3.84, 6.65, 21.36], [6.32, 2.35, 21.36], [-1.09, 6.64, 21.4], [1.39, 2.34, 21.4], [7.98, 2.56, 21.85], [5.5, 6.85, 21.84], [3.02, 2.6, 21.98], [0.54, 6.9, 21.98], [3.0, 6.06, 22.78], [5.47, 1.77, 22.78], [-1.99, 6.03, 22.78], [0.48, 1.73, 22.78], [-1.11, 2.01, 23.2], [-3.59, 6.31, 23.2], [3.89, 1.99, 23.28], [1.41, 6.28, 23.28], [8.14, 0.58, 23.77], [5.66, 4.88, 23.77], [3.26, 0.51, 23.77], [0.78, 4.8, 23.77], [1.33, 7.31, 24.61], [3.81, 3.02, 24.61], [-3.71, 7.47, 24.4], [-1.23, 3.17, 24.4], [2.38, -0.03, 25.21], [-0.1, 4.27, 25.21], [-1.82, 1.32, 38.61], [-2.64, 2.75, 38.61], [-0.99, 2.75, 37.09], [-1.82, 1.32, 35.36], [-2.65, 2.75, 35.36], [-1.0, 2.75, 33.75], [-1.82, 1.32, 32.11], [-2.65, 2.75, 32.11], [-1.0, 2.75, 30.52], [-1.83, 1.31, 28.92], [-2.65, 2.75, 28.96], [-1.02, 2.7, 27.3], [-4.29, 5.62, 38.61], [-5.12, 7.05, 38.61], [-3.47, 7.05, 37.09], [-4.3, 5.62, 35.36], [-5.13, 7.05, 35.36], [-3.48, 7.05, 33.75], [-4.3, 5.62, 32.11], [-5.13, 7.05, 32.11], [-3.48, 7.04, 30.52], [-4.31, 5.61, 28.92], [-5.13, 7.04, 28.96], [-3.5, 6.99, 27.3], [5.62, 2.75, 38.61], [4.8, 4.19, 38.61], [-3.47, 4.19, 37.09], [5.62, 2.75, 35.36], [4.79, 4.18, 35.36], [-3.48, 4.19, 33.75], [5.61, 2.75, 32.11], [4.79, 4.19, 32.11], [-3.49, 4.18, 30.51], [5.6, 2.74, 28.88], [4.78, 4.18, 28.9], [-3.49, 4.14, 27.29], [5.62, -0.11, 38.61], [4.8, 1.32, 38.61], [6.45, 1.32, 37.09], [5.62, -0.11, 35.36], [4.79, 1.32, 35.36], [6.44, 1.32, 33.75], [5.61, -0.11, 32.11], [4.79, 1.32, 32.11], [6.42, 1.31, 30.49], [5.61, -0.13, 28.88], [4.78, 1.32, 28.87], [6.39, 1.33, 27.28], [3.14, 7.05, 38.61], [7.28, -0.11, 38.61], [-0.99, -0.11, 37.09], [3.14, 7.05, 35.36], [7.27, -0.11, 35.36], [-1.0, -0.11, 33.75], [3.13, 7.05, 32.11], [7.27, -0.11, 32.11], [-1.01, -0.12, 30.51], [3.12, 7.04, 28.88], [7.26, -0.11, 28.9], [-1.01, -0.16, 27.29], [3.14, 4.19, 38.61], [2.32, 5.62, 38.61], [3.97, 5.62, 37.09], [3.14, 4.19, 35.36], [2.31, 5.62, 35.36], [3.96, 5.62, 33.75], [3.13, 4.19, 32.11], [2.31, 5.62, 32.11], [3.94, 5.6, 30.49], [3.13, 4.17, 28.88], [2.3, 5.62, 28.87], [3.91, 5.63, 27.28], [3.14, 1.32, 38.61], [2.32, 2.75, 38.61], [3.97, 2.75, 37.09], [3.14, 1.32, 35.36], [2.31, 2.75, 35.36], [3.96, 2.75, 33.75], [3.13, 1.32, 32.11], [2.31, 2.75, 32.11], [3.95, 2.74, 30.43], [3.13, 1.31, 28.83], [2.31, 2.75, 28.84], [4.86, 4.29, 25.23], [0.66, 5.62, 38.61], [-0.16, 7.05, 38.61], [1.49, 7.05, 37.09], [0.66, 5.62, 35.36], [-0.17, 7.05, 35.36], [1.48, 7.05, 33.75], [0.65, 5.62, 32.11], [-0.17, 7.05, 32.11], [1.47, 7.04, 30.43], [0.65, 5.6, 28.83], [-0.17, 7.04, 28.84], [7.34, -0.01, 25.24], [0.66, 2.75, 38.61], [-0.16, 4.19, 38.61], [1.49, 4.19, 37.09], [0.66, 2.75, 35.36], [-0.17, 4.18, 35.36], [1.48, 4.19, 33.75], [0.65, 2.75, 32.11], [-0.17, 4.19, 32.11], [1.49, 4.19, 30.48], [0.64, 2.74, 28.94], [-0.18, 4.17, 28.92], [1.52, 4.17, 27.29], [0.66, -0.11, 38.61], [-0.16, 1.32, 38.61], [1.49, 1.32, 37.09], [0.66, -0.11, 35.36], [-0.17, 1.32, 35.36], [1.48, 1.32, 33.75], [0.65, -0.11, 32.11], [-0.17, 1.32, 32.11], [1.49, 1.33, 30.49], [0.65, -0.12, 28.92], [-0.17, 1.32, 28.93], [1.46, 1.35, 27.23], [-1.82, 7.05, 38.61], [2.32, -0.11, 38.61], [3.97, -0.11, 37.09], [-1.82, 7.05, 35.36], [2.31, -0.11, 35.36], [3.96, -0.11, 33.75], [-1.82, 7.05, 32.11], [2.31, -0.11, 32.11], [3.97, -0.11, 30.48], [-1.84, 7.04, 28.94], [2.3, -0.12, 28.92], [4.0, -0.13, 27.29], [-1.82, 4.19, 38.61], [-2.64, 5.62, 38.61], [-0.99, 5.62, 37.09], [-1.82, 4.19, 35.36], [-2.65, 5.62, 35.36], [-1.0, 5.62, 33.75], [-1.82, 4.19, 32.11], [-2.65, 5.62, 32.11], [-0.99, 5.62, 30.49], [-1.83, 4.17, 28.92], [-2.65, 5.61, 28.93], [-1.02, 5.64, 27.23]], "largest_force_eV_per_A": 0.056}, "notes_on_the_results": {"warnings": ["AlAsO₄'s bare levels, and so the dipole, are those of its partly filled plane, and may be far from a real surface's. So may the line-up, where the crystals hardly bond.", "The joined cell has rearranged, moving an atom of Al in AlB₂ by 2.6 Å, and another search could end elsewhere.", "The crystals have begun to react or mix, and the values include that. These atoms have lost at least half of their shortest bonds to their own crystal, and are bonded to the other: 2 Al of AlB₂ (from B to O).", "Alone, the slab of AlAsO₄ has rearranged, moving an atom of O by 2.0 Å. Its bare levels are that slab's, and the work is measured against it."]}, "run_times": ["structure search with the learned potential PET-MAD and D3 (264 atoms): 954 s on 16 vCPUs (AMD EPYC).", "r²SCAN+rVV10 potentials and edges of a bulk crystal in our DFT code (18 atoms): 13 s on 16 vCPUs (Intel Xeon).", "HSE06 band edges of a bulk crystal in our DFT code (18 atoms): 14 s on 16 vCPUs (AMD EPYC).", "r²SCAN+rVV10 relaxation of a slab in our DFT code, 6 runs (120 to 264 atoms): 76 to 2,398 s each on 16 vCPUs (AMD EPYC, Intel Xeon).", "r²SCAN+rVV10 single point of a slab in our DFT code, 5 runs (120 to 264 atoms): 79 to 971 s each on 16 vCPUs (AMD EPYC, Intel Xeon)."]}